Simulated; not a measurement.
{"formula": "LaNi2Ag3", "space_group": "P6/mmm", "property": "Bader charges", "method": {"name": "r²SCAN, with Bader's analysis of the density", "program": "our DFT code", "known_error": "In our tests on over 100 crystals, our DFT code's and VASP's mean charges of an element differed by 0.01 e in the median, and by about 0.3 e at most, in perchlorates, where our DFT code's match a calculation with all the electrons."}, "notes": ["A Bader charge is not an oxidation state: in a salt it's usually smaller, and in an alloy it also counts how the atoms share the space.", "Our own script averages the atoms' charges, and gives any maximum of the density on a bond between two like atoms of a non-metal or metalloid to those atoms.", "Electrons between the atoms, as in an electride, count as an atom's unless the density has a maximum there."], "structure": {"cell": {"a": 5.39, "c": 4.314}, "sites": [["La", "1a", 0, 0, 0], ["Ni", "2c", "1/3", "2/3", 0], ["Ag", "3g", 0.5, 0, 0.5]], "relaxed_in": "r²SCAN", "starting_structure": "a guess, made by putting other elements into another crystal's structure, and relaxing or resizing it with learned potentials"}, "values": {"mean_charges_e": {"La": 1.52, "Ni": -0.25, "Ag": -0.34}, "mean_basin_volumes_Å3": {"La": 22.5, "Ni": 14.8, "Ag": 18.8}}, "ground_state": {"method": "r²SCAN", "program": "our DFT code", "energy_above_hull_meV_per_atom": 147, "magnetic_order": "none"}, "run_times": {"this_property": ["Our DFT code, r²SCAN single point with Bader charges (6 atoms, 972 k-points): 24 s on 4 vCPUs (Intel Xeon)."]}}